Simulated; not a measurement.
{"material": "Fm-3m HfN(100) on R-3m CuAlO₂(01-12)", "family": "metals on semiconductors and insulators", "design": {"substrate": "CuAlO2", "film": "HfN", "fit": 1}, "method": "One abrupt interface between two stoichiometric slabs in vacuum, at 0 K, with the film strained to the substrate. Indices are on the axes of each space group's standard setting. Each crystal was relaxed beforehand in r²SCAN+rVV10 in VASP. The learned potential PET-MAD ranked its faces and endings, and with D3 chose the arrangement, and but for magnetic metals and some other magnets set the film's thinning and inner displacements and each slab's far face, which DFT holds as they are. r²SCAN+rVV10 in our DFT code (PAW, 480 eV, dipole correction) relaxed up to 6 Å on each side of the interface, and the same atoms of each slab alone, for up to three pairs of endings. The values are those of the pair with the highest work of separation less the cost of its two cuts, which is the potential's less what the bare slabs gain in DFT. Band edges are those of the unstrained bulk crystals in HSE06, plus any spin–orbit shift from r²SCAN in VASP, lined up by the atoms' potentials in each slab's middle, and followed to the interface along any field there.", "check_against_measurements": {"summary": "The barriers were compared with published measurements on 249 pairs, whatever face was measured and with a pair's two barriers related by its measured gap, and were 0.45 eV off for electrons and 0.53 for holes (root mean square), with the largest misses on wide gaps. Their differences between two substrates under one metal beat predicting none, though for electrons only narrowly without the gaps of over 5 eV, but those between two metals on one substrate didn't: they were 0.44 eV off against 0.38, though 70% of those measured at 0.2 eV or more had the right sign. The works were compared with those of 62 pairs, mostly from liquid drops on ceramics or glass and then raised by 28% (the median by which the solid metals' calculated surface energies exceed their liquids' measured surface tensions), and were 0.76 J/m² too high on average, most of all on nitrides, SiC and diamond, and their differences were worse than predicting none (1.04 against 0.54 J/m²). The dipole is unchecked. Where two metals' barriers were calculated to differ by 0.65 eV or more, the measured difference was typically a third of that, so a ranking of metals is the calculation's, and may not hold in real contacts. The 25 electron barriers that were calculated at 0.6 eV or less, with 1.5 eV or more for holes, were 0.5 eV too low on average. About a fifth of the library was added after this comparison: most of its magnets, ordered alloys and semimetals, every crystal of over 24 atoms, and those with Pr, Nd or a noble gas. Eleven electron barriers with those metals, seven of them Cr's, were then 0.77 eV off, or 0.43 without Cr on BN, which was 2.2 eV too low. Three more were stopped unfinished.", "properties": {"electron barrier": {"bar": "missed, with an error in a change of substrate of 0.63 eV, against a bar of 0.40 and 1.31 for predicting no change", "least_change_taken_as_resolved": "0.65 eV"}, "hole barrier": {"bar": "missed, with an error in a change of substrate of 0.80 eV, against a bar of 0.40 and 1.71 for predicting no change", "least_change_taken_as_resolved": "0.8 eV"}}, "failed": {"a barrier's change between two metals on one substrate": "an error of 0.44 eV, against a bar of 0.40 and 0.38 for predicting no change", "work of separation": "an error in a change of 1.04 J/m², against a bar of 0.45 and 0.54 for predicting no change"}}, "known_limit": "Against measurements of liquid metals on crystals with a gap, this method's works of separation did worse than predicting no change. They are those of ideal, clean faces, and can be many times the measured ones, above all on diamond, SiC and nitrides. Our DFT code often warns that a k-mesh, which is shifted off Γ, lacks the crystal's symmetry. For 107 bulk crystals with that warning, the HSE06 gaps were within 0.1 eV of VASP's. Its effect on the slabs is untested.", "warnings": ["Nothing tests how far the two crystals would react in time, or whether this interface could be grown. Other faces, endings or oxygen contents can give very different values."], "caution": "Some of these results are doubtful; see the notes after them.", "substrate": {"formula": "CuAlO2", "space_group": "R-3m", "lattice_lengths_A": [2.834, 2.834, 16.945], "face": "(01-12)", "cells_in_the_ending": 1, "outer_planes_before_relaxing": "O, CuAl at 0.5 Å, O at 1.0 Å, O at 2.4 Å", "on_the_relaxed_bare_face": "each element's outermost atom lies at a depth of 0.0 Å for O, 0.5 Å for Cu and 0.6 Å for Al", "hse06_gap_eV": 3.5, "r2scan_rvv10_gap_without_spin_orbit_coupling_eV": 2.24, "spin_orbit_coupling_included": true, "bare_ionisation_energy_eV": 5.93, "bare_electron_affinity_eV": 2.43}, "film": {"formula": "HfN", "space_group": "Fm-3m", "lattice_lengths_A": [4.514, 4.514, 4.514], "face": "(100)", "cells_in_the_ending": 1, "outer_planes_before_relaxing": "HfN, HfN at 2.3 Å", "on_the_relaxed_bare_face": "each element's outermost atom lies at a depth of 0.0 Å for N and 0.2 Å for Hf", "note": "The lattice lengths are the unstrained crystal's, and the bare levels the strained film's.", "bare_work_function_eV": 2.2}, "fit": "8 cells of HfN(100) on 5 of CuAlO₂(01-12), with [011] along [20-2-1], in 83.3 Å² and 256 atoms; the film is strained by +3.0% and −0.7% in the plane and −0.1% along its normal", "values": {"electron_barrier_eV": 0.89, "hole_barrier_eV": 2.61, "work_of_separation_J_per_m2": 1.22, "shortest_distance_across_A": 2.1, "interface_dipole_eV": -1.11}, "standard_errors": {}, "definitions": {"electron_barrier_eV": "The substrate's conduction edge less the Fermi level.", "hole_barrier_eV": "The Fermi level less the substrate's valence edge.", "work_of_separation_J_per_m2": "The energy to part the interface into two relaxed slabs, with the film still strained.", "shortest_distance_across_A": "The shortest distance between an atom of the substrate and one of the film.", "interface_dipole_eV": "How far joining raises the film's levels against the substrate's, from where a common vacuum level puts them."}, "search": ["the learned potential PET-MAD, with D3's dispersion, relaxed 32 placings, and has a work of separation of 1.06 J/m² for this one", "CuAlO₂ ends, before relaxing and in one cell of its face, in O, CuAl at 0.5 Å, O at 1.0 Å, O at 2.4 Å", "HfN ends, before relaxing and in one cell of its face, in HfN, HfN at 2.3 Å"], "other_endings": [], "bonding": "shortest distance across 2.10 Å (Hf–O, the film's atom first); contacts within 1.17 times their covalent radii and 0.7 Å of both atoms' shortest: Hf–O 6.0 per nm² at 2.10–2.45 Å, N–Cu 1.2 per nm² at 2.37 Å, Hf–Cu 7.2 per nm² at 2.59–3.26 Å", "structure": {"cell_A": [[2.834, 5.881, 0.0], [-11.337, 5.881, 0.0], [0.0, 0.0, 44.8]], "symbols": "O Cu Al O O Cu Al O O Cu Al O O Cu Al O O Cu Al O O Cu Al O O Cu Al O O Cu Al O O Cu Al O O Cu Al O O Cu Al O O Cu Al O O Cu Al O O Cu Al O O Cu Al O O Cu Al O O Cu Al O O Cu Al O O Cu Al O O Cu Al O O Cu Al O O Cu Al O O Cu Al O O Cu Al O O Cu Al O O Cu Al O O Cu Al O O Cu Al O O Cu Al O O Cu Al O O Cu Al O O Cu Al O O Cu Al O O Cu Al O O Cu Al O O Cu Al O O Cu Al O O Cu Al O O Cu Al O O Cu Al O Hf N Hf N Hf N Hf N Hf N Hf N Hf N Hf N Hf N Hf N Hf N Hf N Hf N Hf N Hf N Hf N Hf N Hf N Hf N Hf N Hf N Hf N Hf N Hf N Hf N Hf N Hf N Hf N Hf N Hf N Hf N Hf N Hf N Hf N Hf N Hf N Hf N Hf N Hf N Hf N Hf N Hf N Hf N Hf N Hf N Hf N Hf N Hf N", "substrate_atoms": 160, "positions_from_the_learned_potential_A": [[-7.09, 8.7, 6.76], [-7.09, 6.91, 7.25], [-8.5, 9.67, 7.33], [-7.09, 10.97, 7.67], [-8.5, 9.42, 9.16], [-8.5, 7.63, 9.63], [-7.09, 10.59, 9.6], [-8.5, 11.73, 10.11], [-7.09, 10.14, 11.46], [-7.09, 8.35, 11.97], [-8.5, 11.29, 11.97], [-7.09, 6.56, 12.49], [-8.5, 10.82, 13.81], [-8.5, 9.03, 14.33], [-7.09, 6.09, 14.33], [-8.5, 7.24, 14.84], [-9.92, 5.62, 16.17], [-7.09, 9.71, 16.68], [-8.5, 6.77, 16.68], [-7.09, 7.92, 17.2], [-8.5, 6.3, 18.52], [-8.5, 10.4, 19.04], [-7.09, 7.45, 19.04], [-8.5, 8.6, 19.56], [-7.08, 6.99, 20.91], [-9.9, 5.2, 21.32], [-8.5, 8.13, 21.35], [-7.07, 9.29, 21.83], [-8.49, 7.73, 23.29], [-8.5, 5.91, 23.7], [-7.1, 9.02, 23.62], [-8.51, 10.03, 24.05], [-4.25, 8.7, 6.76], [-4.25, 6.91, 7.25], [-5.67, 9.67, 7.33], [-7.09, 5.09, 7.67], [-5.67, 9.42, 9.16], [-5.67, 7.63, 9.63], [-7.09, 4.71, 9.6], [-8.5, 5.85, 10.11], [-7.09, 4.25, 11.46], [-4.25, 8.35, 11.97], [-8.5, 5.41, 11.97], [-4.25, 6.56, 12.49], [-8.5, 4.94, 13.81], [-5.67, 9.03, 14.33], [-4.25, 6.09, 14.33], [-5.67, 7.24, 14.84], [-7.09, 5.62, 16.17], [-7.09, 3.83, 16.68], [-5.67, 6.77, 16.68], [-4.25, 7.92, 17.2], [-5.67, 6.3, 18.52], [-8.5, 4.51, 19.04], [-4.25, 7.45, 19.04], [-5.66, 8.6, 19.57], [-4.25, 6.99, 20.93], [-7.08, 5.21, 21.4], [-5.66, 8.13, 21.37], [-4.26, 9.31, 21.91], [-5.69, 7.75, 23.35], [-5.7, 5.88, 23.85], [-4.31, 8.96, 23.69], [-5.76, 10.04, 24.38], [-4.25, 2.82, 6.76], [-1.42, 6.91, 7.25], [-5.67, 3.79, 7.33], [-4.25, 5.09, 7.67], [-5.67, 3.54, 9.16], [-2.83, 7.63, 9.63], [-4.25, 4.71, 9.6], [-5.67, 5.85, 10.11], [-4.25, 4.25, 11.46], [-4.25, 2.47, 11.97], [-5.67, 5.41, 11.97], [-1.42, 6.56, 12.49], [-5.67, 4.94, 13.81], [-5.67, 3.15, 14.33], [-1.42, 6.09, 14.33], [-2.83, 7.24, 14.84], [-4.25, 5.62, 16.17], [-4.25, 3.83, 16.68], [-2.83, 6.77, 16.68], [-1.42, 7.92, 17.2], [-2.83, 6.3, 18.52], [-5.67, 4.51, 19.04], [-1.42, 7.45, 19.04], [-2.83, 8.6, 19.6], [-1.4, 7.0, 20.96], [-4.25, 5.22, 21.46], [-2.82, 8.13, 21.43], [-4.23, 3.43, 21.99], [-2.85, 7.74, 23.33], [-2.8, 5.93, 23.79], [-4.26, 3.12, 23.8], [-5.77, 4.0, 24.49], [-9.92, 8.7, 6.76], [-9.92, 6.91, 7.25], [-0.0, 3.79, 7.33], [1.42, 5.09, 7.67], [-0.0, 3.54, 9.16], [0.0, 1.75, 9.63], [1.42, 4.71, 9.6], [-0.0, 5.85, 10.11], [1.42, 4.25, 11.46], [-9.92, 8.35, 11.97], [0.0, 5.41, 11.97], [-9.92, 6.56, 12.49], [0.0, 4.94, 13.81], [-0.0, 3.15, 14.33], [-9.92, 6.09, 14.33], [-0.0, 1.36, 14.84], [1.42, 5.62, 16.17], [1.42, 3.83, 16.68], [0.0, 0.89, 16.68], [-9.92, 7.92, 17.2], [-0.0, 0.42, 18.52], [-0.0, 4.51, 19.04], [-9.92, 7.45, 19.04], [-0.02, 2.72, 19.58], [-9.92, 6.99, 20.9], [1.38, 5.21, 21.37], [-0.02, 2.25, 21.39], [1.4, 3.41, 21.83], [0.02, 1.83, 23.29], [-0.04, 0.05, 23.73], [1.45, 3.07, 23.6], [0.13, 3.93, 24.51], [-1.42, 2.82, 6.76], [-1.42, 1.03, 7.25], [-2.83, 3.79, 7.33], [-1.42, 5.09, 7.67], [-2.84, 3.54, 9.16], [-2.83, 1.75, 9.63], [-1.42, 4.71, 9.6], [-2.83, 5.85, 10.11], [-1.42, 4.25, 11.46], [-1.42, 2.47, 11.97], [-2.83, 5.41, 11.97], [1.42, 6.56, 12.49], [-2.83, 4.94, 13.81], [-2.83, 3.15, 14.33], [1.42, 6.09, 14.33], [0.0, 7.24, 14.84], [-1.42, 5.62, 16.17], [-1.42, 3.83, 16.68], [0.0, 6.77, 16.68], [-1.42, 2.04, 17.2], [-0.0, 6.3, 18.52], [-2.83, 4.51, 19.04], [-1.42, 1.57, 19.04], [-2.84, 2.73, 19.6], [-1.44, 1.12, 20.94], [-1.4, 5.22, 21.48], [-2.83, 2.28, 21.42], [-1.43, 3.41, 21.99], [-2.84, 1.86, 23.54], [0.07, 5.86, 24.03], [-1.37, 3.03, 23.82], [-2.72, 4.17, 24.44], [-8.46, 9.95, 37.85], [0.75, 3.33, 38.04], [0.75, 3.33, 35.7], [-8.46, 9.95, 35.72], [-8.46, 9.95, 33.45], [0.75, 3.33, 33.45], [0.74, 3.33, 31.18], [-8.46, 9.95, 31.23], [-8.47, 9.95, 28.97], [0.74, 3.33, 28.9], [0.7, 3.41, 26.71], [-8.47, 9.93, 26.74], [-5.63, 8.48, 37.85], [-7.75, 7.74, 38.04], [-7.76, 7.74, 35.7], [-5.63, 8.48, 35.72], [-5.63, 8.48, 33.45], [-7.76, 7.74, 33.45], [-7.76, 7.74, 31.19], [-5.63, 8.48, 31.23], [-5.62, 8.5, 28.97], [-7.76, 7.74, 28.93], [-7.79, 7.72, 26.83], [-5.61, 8.45, 26.69], [-2.79, 7.01, 37.85], [-4.92, 6.27, 38.04], [-4.92, 6.27, 35.7], [-2.79, 7.01, 35.72], [-2.8, 7.01, 33.45], [-4.92, 6.27, 33.45], [-4.92, 6.28, 31.19], [-2.8, 7.01, 31.23], [-2.8, 7.0, 28.97], [-4.93, 6.28, 28.92], [-4.93, 6.32, 26.81], [-2.79, 7.01, 26.66], [0.04, 5.54, 37.85], [-2.09, 4.8, 38.04], [-2.09, 4.8, 35.7], [0.04, 5.54, 35.72], [0.04, 5.54, 33.45], [-2.09, 4.8, 33.45], [-2.09, 4.8, 31.19], [0.04, 5.53, 31.24], [0.02, 5.51, 28.98], [-2.09, 4.8, 28.88], [-2.18, 4.78, 26.64], [0.02, 5.56, 26.73], [-9.88, 7.01, 37.85], [-0.67, 0.39, 38.04], [-0.67, 0.39, 35.7], [-9.88, 7.01, 35.72], [-9.88, 7.01, 33.45], [-0.67, 0.39, 33.45], [-0.67, 0.39, 31.18], [-9.88, 7.01, 31.22], [-9.89, 7.0, 28.96], [-0.68, 0.39, 28.9], [-0.63, 0.37, 26.77], [-9.88, 7.01, 26.65], [-7.05, 5.54, 37.85], [-9.17, 4.8, 38.04], [-9.17, 4.8, 35.7], [-7.05, 5.54, 35.72], [-7.05, 5.54, 33.45], [-9.17, 4.8, 33.45], [-9.18, 4.8, 31.19], [-7.05, 5.54, 31.24], [-7.06, 5.52, 28.99], [-9.17, 4.8, 28.86], [-6.3, 10.61, 26.63], [-7.04, 5.54, 26.74], [-4.21, 4.07, 37.85], [-6.34, 3.33, 38.04], [-6.34, 3.33, 35.7], [-4.21, 4.07, 35.72], [-4.21, 4.07, 33.45], [-6.34, 3.33, 33.45], [-6.34, 3.33, 31.2], [-4.21, 4.06, 31.25], [-4.21, 4.07, 29.01], [-6.33, 3.33, 28.92], [-6.26, 3.39, 26.75], [-4.21, 4.07, 26.81], [-1.38, 2.6, 37.85], [-3.5, 1.86, 38.04], [-3.5, 1.86, 35.7], [-1.38, 2.6, 35.72], [-1.38, 2.6, 33.45], [-3.5, 1.86, 33.45], [-3.5, 1.86, 31.19], [-1.38, 2.6, 31.22], [-1.37, 2.61, 28.96], [-3.5, 1.85, 28.93], [-0.66, 7.67, 26.83], [-1.4, 2.57, 26.63]], "relaxed_positions_A": [[-7.09, 8.7, 6.76], [-7.09, 6.91, 7.25], [-8.5, 9.67, 7.33], [-7.09, 10.97, 7.67], [-8.5, 9.42, 9.16], [-8.5, 7.63, 9.63], [-7.09, 10.59, 9.6], [-8.5, 11.73, 10.11], [-7.09, 10.14, 11.46], [-7.09, 8.35, 11.97], [-8.5, 11.29, 11.97], [-7.09, 6.56, 12.49], [-8.5, 10.82, 13.81], [-8.5, 9.03, 14.33], [-7.09, 6.09, 14.33], [-8.5, 7.24, 14.84], [-9.92, 5.62, 16.17], [-7.09, 9.71, 16.68], [-8.5, 6.77, 16.68], [-7.09, 7.92, 17.2], [-8.5, 6.3, 18.52], [-8.5, 10.4, 19.04], [-7.09, 7.45, 19.04], [-8.51, 8.61, 19.55], [-7.09, 7.0, 20.89], [-9.93, 5.21, 21.32], [-8.51, 8.13, 21.37], [-7.12, 9.32, 21.82], [-8.49, 7.68, 23.29], [-8.49, 5.88, 23.78], [-7.1, 9.01, 23.63], [-8.55, 9.95, 24.14], [-4.25, 8.7, 6.76], [-4.25, 6.91, 7.25], [-5.67, 9.67, 7.33], [-7.09, 5.09, 7.67], [-5.67, 9.42, 9.16], [-5.67, 7.63, 9.63], [-7.09, 4.71, 9.6], [-8.5, 5.85, 10.11], [-7.09, 4.25, 11.46], [-4.25, 8.35, 11.97], [-8.5, 5.41, 11.97], [-4.25, 6.56, 12.49], [-8.5, 4.94, 13.81], [-5.67, 9.03, 14.33], [-4.25, 6.09, 14.33], [-5.67, 7.24, 14.84], [-7.09, 5.62, 16.17], [-7.09, 3.83, 16.68], [-5.67, 6.77, 16.68], [-4.25, 7.92, 17.2], [-5.67, 6.3, 18.52], [-8.5, 4.51, 19.04], [-4.25, 7.45, 19.04], [-5.67, 8.61, 19.55], [-4.27, 6.98, 20.89], [-7.09, 5.22, 21.39], [-5.67, 8.14, 21.39], [-4.26, 9.34, 21.91], [-5.75, 7.79, 23.25], [-5.16, 6.03, 24.11], [-4.29, 8.84, 23.71], [-5.75, 10.01, 24.43], [-4.25, 2.82, 6.76], [-1.42, 6.91, 7.25], [-5.67, 3.79, 7.33], [-4.25, 5.09, 7.67], [-5.67, 3.54, 9.16], [-2.83, 7.63, 9.63], [-4.25, 4.71, 9.6], [-5.67, 5.85, 10.11], [-4.25, 4.25, 11.46], [-4.25, 2.47, 11.97], [-5.67, 5.41, 11.97], [-1.42, 6.56, 12.49], [-5.67, 4.94, 13.81], [-5.67, 3.15, 14.33], [-1.42, 6.09, 14.33], [-2.83, 7.24, 14.84], [-4.25, 5.62, 16.17], [-4.25, 3.83, 16.68], [-2.83, 6.77, 16.68], [-1.42, 7.92, 17.2], [-2.83, 6.3, 18.52], [-5.67, 4.51, 19.04], [-1.42, 7.45, 19.04], [-2.84, 8.61, 19.58], [-1.42, 6.97, 20.88], [-4.24, 5.21, 21.52], [-2.83, 8.13, 21.41], [-4.22, 3.42, 22.04], [-2.9, 7.66, 23.16], [-2.9, 6.31, 24.67], [-4.27, 2.74, 23.83], [-5.79, 3.57, 24.74], [-9.92, 8.7, 6.76], [-9.92, 6.91, 7.25], [-0.0, 3.79, 7.33], [1.42, 5.09, 7.67], [-0.0, 3.54, 9.16], [0.0, 1.75, 9.63], [1.42, 4.71, 9.6], [-0.0, 5.85, 10.11], [1.42, 4.25, 11.46], [-9.92, 8.35, 11.97], [0.0, 5.41, 11.97], [-9.92, 6.56, 12.49], [0.0, 4.94, 13.81], [0.0, 3.15, 14.33], [-9.92, 6.09, 14.33], [0.0, 1.36, 14.84], [1.42, 5.62, 16.17], [1.42, 3.83, 16.68], [0.0, 0.89, 16.68], [-9.92, 7.92, 17.2], [0.0, 0.42, 18.52], [0.0, 4.51, 19.04], [-9.92, 7.45, 19.04], [-0.01, 2.73, 19.56], [-9.91, 7.0, 20.87], [1.4, 5.19, 21.33], [-0.03, 2.25, 21.38], [1.38, 3.41, 21.88], [0.04, 1.69, 23.2], [-0.01, -0.06, 23.7], [1.42, 2.97, 23.65], [0.08, 3.58, 24.69], [-1.42, 2.82, 6.76], [-1.42, 1.03, 7.25], [-2.83, 3.79, 7.33], [-1.42, 5.09, 7.67], [-2.84, 3.54, 9.16], [-2.83, 1.75, 9.63], [-1.42, 4.71, 9.6], [-2.83, 5.85, 10.11], [-1.42, 4.25, 11.46], [-1.42, 2.47, 11.97], [-2.83, 5.41, 11.97], [1.42, 6.56, 12.49], [-2.83, 4.94, 13.81], [-2.83, 3.15, 14.33], [1.42, 6.09, 14.33], [0.0, 7.24, 14.84], [-1.42, 5.62, 16.17], [-1.42, 3.83, 16.68], [0.0, 6.77, 16.68], [-1.42, 2.04, 17.2], [0.0, 6.3, 18.52], [-2.83, 4.51, 19.04], [-1.42, 1.57, 19.04], [-2.84, 2.74, 19.59], [-1.41, 1.1, 20.86], [-1.43, 5.2, 21.47], [-2.84, 2.22, 21.44], [-1.41, 3.41, 22.04], [-2.77, 1.61, 23.18], [-0.56, 5.98, 24.49], [-1.41, 2.76, 23.82], [-2.81, 3.28, 24.9], [-8.39, 9.89, 37.97], [0.82, 3.28, 38.16], [0.82, 3.28, 35.81], [-8.39, 9.89, 35.84], [-8.4, 9.89, 33.57], [0.82, 3.28, 33.57], [0.8, 3.29, 31.29], [-8.4, 9.89, 31.38], [-8.39, 9.88, 29.11], [0.82, 3.26, 28.99], [0.76, 3.31, 26.78], [-8.39, 9.87, 26.89], [-5.56, 8.42, 37.97], [-7.68, 7.69, 38.16], [-7.69, 7.69, 35.81], [-5.56, 8.42, 35.84], [-5.56, 8.42, 33.57], [-7.69, 7.69, 33.57], [-7.69, 7.68, 31.27], [-5.55, 8.42, 31.37], [-5.54, 8.42, 29.11], [-7.68, 7.68, 29.0], [-7.72, 7.66, 26.92], [-5.55, 8.41, 26.84], [-2.72, 6.95, 37.97], [-4.85, 6.22, 38.16], [-4.85, 6.22, 35.81], [-2.73, 6.95, 35.84], [-2.73, 6.95, 33.57], [-4.85, 6.22, 33.57], [-4.84, 6.21, 31.3], [-2.72, 6.96, 31.37], [-2.71, 6.93, 29.09], [-4.85, 6.23, 29.01], [-4.84, 6.25, 26.8], [-2.73, 7.03, 26.92], [0.11, 5.48, 37.97], [-2.02, 4.75, 38.16], [-2.02, 4.75, 35.81], [0.11, 5.48, 35.84], [0.11, 5.48, 33.57], [-2.02, 4.75, 33.57], [-2.01, 4.74, 31.31], [0.11, 5.48, 31.37], [0.08, 5.47, 29.1], [-2.02, 4.75, 28.93], [-2.12, 4.69, 26.54], [0.14, 5.47, 26.88], [-9.81, 6.95, 37.97], [-0.6, 0.34, 38.16], [-0.6, 0.34, 35.81], [-9.81, 6.95, 35.84], [-9.81, 6.95, 33.57], [-0.6, 0.34, 33.57], [-0.59, 0.33, 31.28], [-9.81, 6.96, 31.37], [-9.81, 6.94, 29.1], [-0.61, 0.33, 29.0], [-0.55, 0.28, 26.9], [-9.81, 6.94, 26.77], [-6.98, 5.48, 37.97], [-9.1, 4.75, 38.16], [-9.1, 4.75, 35.81], [-6.98, 5.48, 35.84], [-6.98, 5.48, 33.57], [-9.1, 4.75, 33.57], [-9.1, 4.74, 31.27], [-6.97, 5.48, 31.38], [-6.97, 5.47, 29.12], [-9.1, 4.73, 28.95], [-6.22, 10.56, 26.76], [-6.98, 5.49, 26.86], [-4.14, 4.01, 37.97], [-6.27, 3.28, 38.16], [-6.27, 3.28, 35.81], [-4.14, 4.01, 35.84], [-4.14, 4.01, 33.57], [-6.27, 3.28, 33.57], [-6.27, 3.29, 31.3], [-4.15, 4.0, 31.39], [-4.12, 4.02, 29.14], [-6.26, 3.28, 29.02], [-6.21, 3.32, 26.78], [-4.16, 4.03, 27.01], [-1.31, 2.54, 37.97], [-3.43, 1.81, 38.16], [-3.44, 1.81, 35.81], [-1.31, 2.54, 35.84], [-1.31, 2.54, 33.57], [-3.44, 1.81, 33.57], [-3.43, 1.8, 31.3], [-1.31, 2.53, 31.38], [-1.32, 2.56, 29.12], [-3.43, 1.79, 28.96], [-0.57, 7.67, 26.76], [-1.28, 2.48, 26.93]], "largest_force_eV_per_A": 0.066}, "notes_on_the_results": {"warnings": ["The crystals have begun to react or mix, and the values include that. These atoms have lost at least half of their shortest bonds to their own crystal, and are bonded to the other: 2 Cu of CuAlO₂ (from O to Hf) and 1 Cu of CuAlO₂ (from O to N)."]}, "run_times": ["structure search with the learned potential PET-MAD and D3 (256 atoms): 472 s on 16 vCPUs (AMD EPYC).", "r²SCAN+rVV10 potentials and edges of a bulk crystal in our DFT code (4 atoms): 5 s on 16 vCPUs (AMD EPYC).", "HSE06 band edges of a bulk crystal in our DFT code (4 atoms): 6 s on 16 vCPUs (AMD EPYC).", "r²SCAN+rVV10 relaxation of a slab in our DFT code, 5 runs (96 to 256 atoms): 183 to 4,067 s each on 16 vCPUs (AMD EPYC, Intel Xeon).", "r²SCAN+rVV10 single point of a slab in our DFT code (256 atoms): 701 s on 60 vCPUs (AMD EPYC).", "r²SCAN+rVV10 single point of a slab in our DFT code, 2 runs (96 to 160 atoms): 259 to 481 s each on 16 vCPUs (AMD EPYC, Intel Xeon)."]}